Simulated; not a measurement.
{"material": "Pm-3m LaZn(110) on I-42d CaGeN₂(110)", "family": "metals on semiconductors and insulators", "design": {"substrate": "CaGeN2", "film": "LaZn", "fit": 1}, "method": "One abrupt interface between two stoichiometric slabs in vacuum, at 0 K, with the film strained to the substrate. Each crystal was relaxed beforehand in r²SCAN+rVV10 in VASP. The learned potential PET-MAD ranked its faces and endings, and with D3 chose the arrangement, and but for a ferromagnet set the film's thinning and inner displacements and each slab's far face, which DFT holds as they are. r²SCAN+rVV10 in our DFT code (PAW, 480 eV, dipole correction) relaxed up to 6 Å on each side of the interface, and the same atoms of each slab alone, for up to three pairs of endings. The values are those of the pair with the highest work of separation less what its two cuts cost in the potential. Band edges are those of the unstrained bulk crystals in HSE06, plus any spin–orbit shift from r²SCAN in VASP, lined up by the atoms' potentials in each slab's middle, and followed to the interface along any field there.", "check_against_measurements": {"summary": "The barriers were compared with published measurements on 249 pairs, whatever face was measured and with a pair's two barriers related by its measured gap, and were 0.45 eV off for electrons and 0.53 for holes (root mean square), with the largest misses on wide gaps. Their differences between two substrates under one metal beat predicting none, though for electrons only narrowly without the gaps of over 5 eV, but those between two metals on one substrate didn't: they were 0.44 eV off against 0.38, though 70% of those measured at 0.2 eV or more had the right sign. The works were compared with those of 62 pairs, mostly from liquid drops on ceramics or glass and then raised by 28% (the median by which the solid metals' calculated surface energies exceed their liquids' measured surface tensions), and were 0.76 J/m² too high on average, most of all on nitrides, SiC and diamond, and their differences were worse than predicting none (1.04 against 0.54 J/m²). The dipole is unchecked. Where two metals' barriers were calculated to differ by 0.65 eV or more, the measured difference was typically a third of that, so a ranking of metals is the calculation's, and may not hold in real contacts. The 25 electron barriers that were calculated at 0.6 eV or less, with 1.5 eV or more for holes, were 0.5 eV too low on average. About a fifth of the library was added after this comparison: most of its magnets, ordered alloys and semimetals, every crystal of over 24 atoms, and those with Pr, Nd or a noble gas. Eleven electron barriers with those metals, seven of them Cr's, were then 0.77 eV off, or 0.43 without Cr on BN, which was 2.2 eV too low. Three more were stopped unfinished.", "properties": {"electron barrier": {"bar": "missed, with an error in a change of substrate of 0.63 eV, against a bar of 0.40 and 1.31 for predicting no change", "least_change_taken_as_resolved": "0.65 eV"}, "hole barrier": {"bar": "missed, with an error in a change of substrate of 0.80 eV, against a bar of 0.40 and 1.71 for predicting no change", "least_change_taken_as_resolved": "0.8 eV"}}, "failed": {"a barrier's change between two metals on one substrate": "an error of 0.44 eV, against a bar of 0.40 and 0.38 for predicting no change", "work of separation": "an error in a change of 1.04 J/m², against a bar of 0.45 and 0.54 for predicting no change"}}, "known_limit": "Against measurements of liquid metals on crystals with a gap, this method's works of separation did worse than predicting no change. They are those of ideal, clean faces, and can be many times the measured ones, above all on diamond, SiC and nitrides.", "warnings": ["Nothing tests whether the two crystals would react, or whether this interface could be grown. Other faces, endings or oxygen contents can give very different values."], "caution": "Some of these results are doubtful; see the notes after them.", "substrate": {"formula": "CaGeN2", "space_group": "I-42d", "lattice_lengths_A": [5.435, 5.435, 7.067], "face": "(110)", "cells_in_the_ending": 1, "outer_planes_before_relaxing": "N, CaGe at 0.3 Å, N at 0.6 Å, N at 1.9 Å", "hse06_gap_eV": 4.01, "spin_orbit_coupling_included": true, "bare_ionisation_energy_eV": 5.05, "bare_electron_affinity_eV": 1.04}, "film": {"formula": "LaZn", "space_group": "Pm-3m", "lattice_lengths_A": [3.736, 3.736, 3.736], "face": "(110)", "cells_in_the_ending": 1, "outer_planes_before_relaxing": "LaZn, LaZn at 2.6 Å", "bare_work_function_eV": 3.17}, "fit": "4 cells of LaZn(110) on 3 of CaGeN₂(110), with [001] along [1-10], in 81.5 Å² and 160 atoms; the film is strained by +2.9% and +0.3% in the plane and −1.6% along its normal", "values": {"electron_barrier_eV": 2.0, "hole_barrier_eV": 2.01, "work_of_separation_J_per_m2": 2.11, "shortest_distance_across_A": 2.01, "interface_dipole_eV": 0.13}, "standard_errors": {}, "definitions": {"electron_barrier_eV": "The substrate's conduction edge less the Fermi level.", "hole_barrier_eV": "The Fermi level less the substrate's valence edge.", "work_of_separation_J_per_m2": "The energy to part the interface into two relaxed slabs, with the film still strained.", "shortest_distance_across_A": "The shortest distance between an atom of the substrate and one of the film.", "interface_dipole_eV": "How far joining raises the film's levels against the substrate's, from where a common vacuum level puts them."}, "search": ["the learned potential PET-MAD, with D3's dispersion, relaxed 32 placings, and has a work of separation of 2.15 J/m² for this one", "CaGeN₂ ends, before relaxing and in one cell of its face, in N, CaGe at 0.3 Å, N at 0.6 Å, N at 1.9 Å", "LaZn ends, before relaxing and in one cell of its face, in LaZn, LaZn at 2.6 Å"], "other_endings": [], "bonding": "shortest distance across 2.01 Å (Zn–N, the film's atom first); contacts within 1.17 times their covalent radii and 0.7 Å of both atoms' shortest: Zn–N 1.2 per nm² at 2.01 Å, La–N 7.4 per nm² at 2.24–2.91 Å, Zn–Ge 2.5 per nm² at 2.67–2.78 Å, Zn–Ca 2.5 per nm² at 3.03–3.23 Å, La–Ge 2.5 per nm² at 3.08–3.16 Å", "structure": {"cell_A": [[-5.659, 5.202, 0.0], [-4.345, -10.405, 0.0], [0.0, 0.0, 44.8]], "symbols": "N Ca Ge N N Ca Ge N N Ca Ge N N Ca Ge N N Ca Ge N N Ca Ge N N Ca Ge N N Ca Ge N N Ca Ge N N Ca Ge N N Ca Ge N N Ca Ge N N Ca Ge N N Ca Ge N N Ca Ge N N Ca Ge N N Ca Ge N N Ca Ge N N Ca Ge N N Ca Ge N N Ca Ge N N Ca Ge N N Ca Ge N N Ca Ge N N Ca Ge N N Ca Ge N N Ca Ge N N Ca Ge N N Ca Ge N N Ca Ge N La Zn La Zn La Zn La Zn La Zn La Zn La Zn La Zn La Zn La Zn La Zn La Zn La Zn La Zn La Zn La Zn La Zn La Zn La Zn La Zn", "substrate_atoms": 120, "positions_from_the_learned_potential_A": [[-0.77, -0.06, 7.26], [-5.12, -2.76, 7.38], [-7.61, 0.15, 7.89], [-2.92, -3.51, 7.99], [-2.95, -0.87, 9.29], [-4.65, -5.14, 9.48], [-2.4, -2.61, 9.54], [-6.26, 2.17, 9.78], [-3.22, -3.06, 11.14], [-7.78, 0.02, 11.47], [-5.0, -2.59, 11.41], [-0.36, -0.86, 11.73], [-5.81, 1.74, 13.04], [-2.39, -2.6, 13.34], [-4.78, -5.2, 13.34], [-3.43, -0.44, 13.65], [-0.82, -0.44, 14.96], [-5.0, -2.6, 15.26], [-7.83, 0.0, 15.26], [-2.77, -3.46, 15.57], [-2.98, -0.86, 16.88], [-4.78, -5.2, 17.18], [-2.39, -2.6, 17.18], [-6.26, 2.16, 17.49], [-3.21, -3.05, 18.8], [-2.17, -5.2, 19.11], [-5.0, -2.6, 19.11], [-0.37, -0.86, 19.41], [-5.84, 1.75, 20.72], [-2.32, -2.51, 21.11], [-4.81, -5.17, 21.01], [-3.46, -0.3, 21.4], [-0.87, -0.67, 22.55], [-5.13, -2.54, 22.91], [-2.25, -5.22, 22.86], [-2.92, -3.52, 23.28], [-2.9, -0.84, 24.65], [-4.55, -4.84, 24.71], [-2.38, -2.72, 24.91], [-6.17, 2.29, 25.05], [-5.56, -5.27, 7.26], [-5.56, 2.44, 7.38], [-2.39, 0.15, 7.89], [-3.36, 1.7, 7.99], [-7.73, -6.07, 9.29], [-5.09, 0.06, 9.48], [-2.84, 2.59, 9.54], [-5.39, -8.24, 9.78], [-3.66, 2.14, 11.14], [-2.56, 0.02, 11.47], [-5.44, 2.61, 11.41], [-5.15, -6.06, 11.73], [-4.94, -8.66, 13.04], [-7.17, -7.8, 13.34], [-5.22, 0.0, 13.34], [-8.22, -5.65, 13.65], [-5.6, -5.65, 14.96], [-5.44, 2.6, 15.26], [-2.61, 0.0, 15.26], [-3.2, 1.74, 15.57], [-7.77, -6.06, 16.88], [-5.22, 0.0, 17.18], [-7.17, -7.8, 17.18], [-5.39, -8.25, 17.49], [-3.65, 2.16, 18.8], [-2.61, 0.0, 19.11], [-5.44, 2.6, 19.11], [-5.16, -6.06, 19.41], [-4.85, -8.66, 20.76], [-7.06, -7.85, 21.0], [-5.25, 0.03, 21.02], [-8.23, -5.81, 21.31], [-5.6, -5.59, 22.66], [-5.17, 2.54, 22.97], [-2.56, 0.01, 23.01], [-2.54, 1.85, 23.35], [-8.03, -6.12, 24.46], [-6.09, -0.3, 25.05], [-7.15, -7.72, 25.04], [-5.56, -6.84, 25.81], [-5.99, -0.06, 7.26], [-4.69, -7.96, 7.38], [-7.17, -5.05, 7.89], [-8.14, -3.51, 7.99], [-8.17, -0.87, 9.29], [-9.87, -5.14, 9.48], [-7.62, -2.61, 9.54], [-5.83, -3.04, 9.78], [-8.44, -3.06, 11.14], [-7.34, -5.18, 11.47], [-4.57, -7.8, 11.41], [-5.58, -0.86, 11.73], [-5.38, -3.46, 13.04], [-7.61, -2.6, 13.34], [-4.35, -10.4, 13.34], [-2.99, -5.65, 13.65], [-6.04, -0.44, 14.96], [-4.56, -7.8, 15.26], [-7.39, -5.2, 15.26], [-7.99, -3.46, 15.57], [-2.55, -6.06, 16.88], [-4.35, -10.4, 17.18], [-7.61, -2.6, 17.18], [-5.82, -3.05, 17.49], [-8.43, -3.05, 18.8], [-7.39, -5.2, 19.11], [-4.56, -7.8, 19.11], [-5.59, -0.86, 19.41], [-5.41, -3.45, 20.7], [-7.65, -2.58, 20.94], [-5.64, 5.16, 21.03], [-3.03, -5.65, 21.28], [-6.09, -0.37, 22.67], [-4.56, -7.67, 23.02], [-7.42, -5.27, 22.89], [-7.92, -3.5, 23.02], [-2.66, -6.2, 24.47], [-0.2, -0.21, 24.76], [-7.8, -2.84, 24.72], [-5.99, -2.9, 25.22], [-6.51, -4.77, 37.54], [-3.3, -4.12, 37.44], [-4.71, -2.83, 34.93], [-5.09, -6.07, 35.08], [-6.51, -4.78, 32.41], [-3.31, -4.13, 32.41], [-4.79, -3.2, 29.89], [-5.37, -6.27, 29.69], [-7.05, -5.05, 26.73], [-3.13, -3.66, 27.39], [-2.93, -0.87, 37.54], [-9.72, -5.42, 37.44], [-5.47, -9.33, 34.93], [-1.5, -2.17, 35.08], [-2.93, -0.87, 32.41], [-9.72, -5.43, 32.41], [-1.2, 1.01, 30.12], [-1.81, -2.23, 29.61], [-3.06, -0.57, 27.02], [-4.31, -10.13, 27.71], [-3.68, -7.37, 37.54], [-6.13, -1.52, 37.44], [-7.54, -0.22, 34.93], [-7.92, -3.47, 35.08], [-3.69, -7.38, 32.41], [-6.14, -1.52, 32.41], [-7.24, -0.37, 29.55], [-8.03, -3.66, 29.56], [-3.67, -7.01, 27.06], [-5.63, -2.37, 27.16], [-5.76, 1.73, 37.54], [-6.89, -8.02, 37.44], [-8.3, -6.73, 34.93], [-4.33, 0.43, 35.08], [-5.76, 1.73, 32.41], [-6.89, -8.03, 32.41], [-4.12, 3.49, 29.92], [-4.28, 0.26, 29.86], [-5.48, 2.42, 27.17], [-6.47, -8.08, 27.54]], "relaxed_positions_A": [[-0.77, -0.06, 7.26], [-5.12, -2.76, 7.38], [-7.61, 0.15, 7.89], [-2.92, -3.51, 7.99], [-2.95, -0.87, 9.29], [-4.65, -5.14, 9.48], [-2.4, -2.61, 9.54], [-6.26, 2.17, 9.78], [-3.22, -3.06, 11.14], [-7.78, 0.02, 11.47], [-5.0, -2.59, 11.41], [-0.36, -0.86, 11.73], [-5.81, 1.74, 13.04], [-2.39, -2.6, 13.34], [-4.78, -5.2, 13.34], [-3.43, -0.44, 13.65], [-0.82, -0.44, 14.96], [-5.0, -2.6, 15.26], [-7.83, 0.0, 15.26], [-2.77, -3.46, 15.57], [-2.98, -0.86, 16.88], [-4.78, -5.2, 17.18], [-2.39, -2.6, 17.18], [-6.26, 2.16, 17.49], [-3.21, -3.05, 18.8], [-2.17, -5.2, 19.11], [-5.0, -2.6, 19.11], [-0.37, -0.86, 19.41], [-5.82, 1.75, 20.73], [-2.3, -2.5, 21.12], [-4.81, -5.17, 21.01], [-3.45, -0.31, 21.4], [-0.86, -0.67, 22.56], [-5.14, -2.57, 22.9], [-2.25, -5.22, 22.88], [-2.92, -3.52, 23.29], [-2.89, -0.84, 24.65], [-4.53, -4.82, 24.74], [-2.37, -2.72, 24.93], [-6.17, 2.27, 25.07], [-5.56, -5.27, 7.26], [-5.56, 2.44, 7.38], [-2.39, 0.15, 7.89], [-3.36, 1.7, 7.99], [-7.73, -6.07, 9.29], [-5.09, 0.06, 9.48], [-2.84, 2.59, 9.54], [-5.39, -8.24, 9.78], [-3.66, 2.14, 11.14], [-2.56, 0.02, 11.47], [-5.44, 2.61, 11.41], [-5.15, -6.06, 11.73], [-4.94, -8.66, 13.04], [-7.17, -7.8, 13.34], [-5.22, 0.0, 13.34], [-8.22, -5.65, 13.65], [-5.6, -5.65, 14.96], [-5.44, 2.6, 15.26], [-2.61, 0.0, 15.26], [-3.2, 1.74, 15.57], [-7.77, -6.06, 16.88], [-5.22, 0.0, 17.18], [-7.17, -7.8, 17.18], [-5.39, -8.25, 17.49], [-3.65, 2.16, 18.8], [-2.61, 0.0, 19.11], [-5.44, 2.6, 19.11], [-5.16, -6.06, 19.41], [-4.85, -8.66, 20.76], [-7.06, -7.85, 21.0], [-5.25, 0.03, 21.03], [-8.22, -5.8, 21.3], [-5.59, -5.56, 22.67], [-5.16, 2.56, 22.98], [-2.55, 0.01, 23.0], [-2.54, 1.86, 23.33], [-8.02, -6.12, 24.46], [-6.03, -0.31, 25.01], [-7.15, -7.73, 25.03], [-5.56, -6.85, 25.81], [-5.99, -0.06, 7.26], [-4.69, -7.96, 7.38], [-7.17, -5.05, 7.89], [-8.14, -3.51, 7.99], [-8.17, -0.87, 9.29], [-9.87, -5.14, 9.48], [-7.62, -2.61, 9.54], [-5.83, -3.04, 9.78], [-8.44, -3.06, 11.14], [-7.34, -5.18, 11.47], [-4.57, -7.8, 11.41], [-5.58, -0.86, 11.73], [-5.38, -3.46, 13.04], [-7.61, -2.6, 13.34], [-4.35, -10.4, 13.34], [-2.99, -5.65, 13.65], [-6.04, -0.44, 14.96], [-4.56, -7.8, 15.26], [-7.39, -5.2, 15.26], [-7.99, -3.46, 15.57], [-2.55, -6.06, 16.88], [-4.35, -10.4, 17.18], [-7.61, -2.6, 17.18], [-5.82, -3.05, 17.49], [-8.43, -3.05, 18.8], [-7.39, -5.2, 19.11], [-4.56, -7.8, 19.11], [-5.59, -0.86, 19.41], [-5.43, -3.45, 20.69], [-7.66, -2.58, 20.95], [-5.64, 5.16, 21.03], [-3.03, -5.65, 21.28], [-6.09, -0.39, 22.65], [-4.57, -7.66, 23.03], [-7.42, -5.26, 22.89], [-7.94, -3.49, 23.01], [-2.65, -6.2, 24.47], [-0.19, -0.24, 24.8], [-7.78, -2.83, 24.73], [-5.96, -2.89, 25.19], [-6.54, -4.73, 37.7], [-3.33, -4.09, 37.6], [-4.74, -2.79, 35.09], [-5.12, -6.03, 35.24], [-6.54, -4.74, 32.57], [-3.34, -4.09, 32.57], [-4.84, -3.0, 29.92], [-5.26, -6.17, 29.86], [-7.07, -5.06, 26.73], [-3.18, -3.64, 27.42], [-2.96, -0.83, 37.7], [-9.75, -5.39, 37.6], [-5.5, -9.29, 35.09], [-1.53, -2.13, 35.24], [-2.96, -0.84, 32.57], [-9.75, -5.39, 32.57], [-1.25, 1.11, 30.22], [-1.84, -1.98, 29.61], [-3.05, -0.51, 27.01], [-4.35, -10.2, 27.79], [-3.71, -7.34, 37.7], [-6.16, -1.49, 37.6], [-7.57, -0.19, 35.09], [-7.95, -3.43, 35.24], [-3.72, -7.34, 32.57], [-6.17, -1.49, 32.57], [-7.42, -0.3, 29.76], [-8.1, -3.59, 29.63], [-3.68, -7.01, 27.07], [-5.55, -2.42, 27.1], [-5.79, 1.77, 37.7], [-6.92, -7.99, 37.6], [-8.33, -6.69, 35.09], [-4.36, 0.47, 35.24], [-5.79, 1.76, 32.57], [-6.92, -7.99, 32.57], [-4.08, 3.56, 29.96], [-4.29, 0.33, 29.92], [-5.54, 2.34, 27.23], [-6.44, -8.07, 27.58]], "largest_force_eV_per_A": 0.029}, "notes_on_the_results": {"warnings": ["The interface has rearranged, moving an atom of N in CaGeN₂ by 1.5 Å. The work includes that, and another search could end elsewhere."]}, "run_times": ["structure search with the learned potential PET-MAD and D3 (160 atoms): 329 s on 16 vCPUs (AMD EPYC).", "r²SCAN+rVV10 potentials and edges of a bulk crystal in our DFT code (8 atoms): 5 s on 16 vCPUs (AMD EPYC).", "HSE06 band edges of a bulk crystal in our DFT code (8 atoms): 9 s on 16 vCPUs (Intel Xeon).", "r²SCAN+rVV10 relaxation of a slab in our DFT code, 3 runs (40 to 160 atoms): 61 to 579 s each on 16 vCPUs (AMD EPYC, Intel Xeon).", "r²SCAN+rVV10 single point of a slab in our DFT code (160 atoms): 337 s on 60 vCPUs (AMD EPYC).", "r²SCAN+rVV10 single point of a slab in our DFT code, 2 runs (40 to 120 atoms): 54 to 255 s each on 16 vCPUs (AMD EPYC)."]}